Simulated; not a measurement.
{"formula": "SrPdPt2O6", "space_group": "Cmmm", "property": "Seebeck coefficient against doping and temperature", "of": {"carriers": "electrons"}, "method": {"name": "Boltzmann equation at a constant relaxation time, on r²SCAN's bands with spin–orbit coupling", "program": "The DFT code and BoltzTraP2 26.3.1", "known_error": "In our tests on 18 doped crystals with gaps under 1 eV in r²SCAN, it missed 76 measured coefficients by 24 μV/K in the median, and nine in ten by under 100."}, "notes": ["BoltzTraP2 interpolated the bands from 205 k-points that symmetry leaves distinct, and misses further points near the edges by about 1 meV.", "Each mass is that of one parabolic band with as many electrons and the same conductivity or Seebeck coefficient. Those are of the electrons alone, and count the undoped crystal's own among them.", "The values without an axis are for grains of all orientations side by side.", "While one sign of carrier conducts, the coefficient depends on how the relaxation time changes with energy, and not on its length. The second set of values has scattering in proportion to the density of states, which in doped crystals missed measurements by more, nearly always falling short, and sometimes had the wrong sign.", "Doping only moves the Fermi level in the static crystal's bands, which is crude at 10²¹ per cm³. Phonon drag and polarons are left out, and whether the crystal can be so doped or so heated isn't calculated."], "caution": "Some of these results are doubtful; see the notes after them.", "structure": {"cell": {"a": 7.347, "b": 10.41, "c": 3.219}, "sites": [["Sr", "2a", 0, 0, 0], ["Pd", "2b", 0.5, 0, 0], ["Pt", "4f", 0.25, 0.25, 0.5], ["O", "4j", 0, 0.1731, 0.5], ["O", "8p", 0.202, 0.3676, 0]], "relaxed_in": "r²SCAN", "starting_structure": "a guess, made by putting other elements into another crystal's structure, and relaxing or resizing it with learned potentials"}, "values": {"net_doping_per_cm3": [1e+18, 1e+19, 1e+20, 1e+21], "seebeck_coefficient_microvolt_per_K": {"300 K": [-602, -417, -223, -65], "600 K": [17, -153, -290, -124], "900 K": [12, -11, -176, -165]}, "seebeck_coefficient_with_scattering_by_density_of_states_microvolt_per_K": {"300 K": [-575, -383, -193, -33], "600 K": [-212, -294, -257, -87], "900 K": [-151, -164, -229, -136]}, "seebeck_coefficient_by_axis_microvolt_per_K": {"a": {"300 K": [-586, -404, -210, -47], "600 K": [112, -64, -260, -88], "900 K": [142, 121, -67, -118]}, "b": {"300 K": [-626, -432, -237, -74], "600 K": [-273, -355, -313, -136], "900 K": [-226, -238, -291, -174]}, "c": {"300 K": [-601, -419, -225, -70], "600 K": [69, -111, -296, -135], "900 K": [24, 1, -174, -179]}}, "conductivity_over_relaxation_time_1e18_per_ohm_m_s": {"300 K": [0.012, 0.12, 1.2, 13], "600 K": [0.26, 0.28, 1.3, 12], "900 K": [1.5, 1.5, 1.9, 12]}, "conductivity_over_relaxation_time_by_axis_1e18_per_ohm_m_s": {"a": {"300 K": [0.013, 0.12, 1.2, 10], "600 K": [0.27, 0.28, 1.1, 8.8], "900 K": [1.5, 1.5, 1.6, 7.6]}, "b": {"300 K": [0.0093, 0.093, 0.98, 12], "600 K": [0.15, 0.2, 1.1, 12], "900 K": [0.95, 0.99, 1.6, 12]}, "c": {"300 K": [0.015, 0.14, 1.5, 16], "600 K": [0.35, 0.37, 1.6, 16], "900 K": [2.1, 2.1, 2.6, 16]}}, "undoped_seebeck_coefficient_microvolt_per_K": {"300 K": 75, "600 K": 38, "900 K": 14}, "undoped_seebeck_coefficient_with_scattering_by_density_of_states_microvolt_per_K": {"300 K": -319, "600 K": -200, "900 K": -149}, "undoped_seebeck_coefficient_by_axis_microvolt_per_K": {"a": {"300 K": 177, "600 K": 132, "900 K": 144}, "b": {"300 K": -395, "600 K": -259, "900 K": -224}, "c": {"300 K": 160, "600 K": 90, "900 K": 27}}, "undoped_conductivity_over_relaxation_time_1e18_per_ohm_m_s": {"300 K": 0.0021, "600 K": 0.26, "900 K": 1.5}, "undoped_conductivity_over_relaxation_time_by_axis_1e18_per_ohm_m_s": {"a": {"300 K": 0.0025, "600 K": 0.27, "900 K": 1.5}, "b": {"300 K": 0.001, "600 K": 0.15, "900 K": 0.95}, "c": {"300 K": 0.0027, "600 K": 0.35, "900 K": 2.1}}, "undoped_carriers_of_each_sign_per_cm3": {"300 K": 8.3e+16, "600 K": 1e+19, "900 K": 6.5e+19}, "fermi_level_above_the_conduction_band_bottom_eV": {"300 K": [-0.12, -0.06, 0.01, 0.15], "600 K": [-0.17, -0.15, -0.05, 0.13], "900 K": [-0.16, -0.15, -0.1, 0.1]}, "conductivity_mass_in_electron_masses": {"300 K": [2.3, 2.3, 2.3, 2.2], "600 K": [2.3, 2.3, 2.3, 2.3], "900 K": [2.3, 2.3, 2.3, 2.4]}, "seebeck_mass_in_electron_masses": {"300 K": [2.6, 2.6, 2.5, 2.2], "600 K": [2.4, 2.4, 2.4, 2.4], "900 K": [2.4, 2.4, 2.4, 2.4]}, "highest_power_factor_over_relaxation_time_1e10_W_per_m_K2_s": {"300 K": 7.1, "600 K": 19, "900 K": 32}, "doping_at_that_power_factor_per_cm3": {"300 K": 3e+20, "600 K": 9e+20, "900 K": 1e+21}, "seebeck_coefficient_at_that_power_factor_microvolt_per_K": {"300 K": -142, "600 K": -134, "900 K": -165}, "gap_of_these_bands_eV": 0.39}, "ground_state": {"method": "r²SCAN", "program": "dft", "energy_above_hull_meV_per_atom": 1, "magnetic_order": "none"}, "notes_on_the_results": {"notes": ["The undoped crystal's own electrons and holes change the coefficient by 10 μV/K or more up to 10¹⁸ per cm³ at 300 K, up to 10²⁰ at 600 K and up to 10²⁰ at 900 K, and the second set's often at heavier doping and lower temperature too. Those values, of which some even have their sign reversed, hang on the gap, and on giving electrons and holes the same relaxation time. r²SCAN usually makes a gap too narrow. HSE06 gives these bands a gap of 1.67 eV.", "The bands have a gap of 0.39 eV, against a gap of 0.31 eV without spin–orbit coupling.", "Within 0.3 eV of their bottom, the conduction bands have minima at the zone-boundary point k = (0, 1, 0.5) (one valley). Here k is in the reciprocal axes of the conventional cell. Valleys with a barrier of under 15 meV between them count as one.", "The undoped values hang on the gap, and the coefficient above all on the assumption that electrons and holes have the same relaxation time. At 300, 600 and 900 K the two sets disagree even in its sign, so the bands alone don't settle it. At 300 K they hold only for a perfect crystal, since a real one's defects can outnumber so few carriers.", "The highest power factor is sought among the dopings of 10¹⁷ to 10²¹ per cm³ that give the coefficient the carriers' own sign, and leave the Fermi level within 0.5 eV of the gap. At 900 K it is still rising at one of those limits.", "The remaining notes are on the crystal's structure and ground state.", "In r²SCAN, a gap as narrow as this crystal's is often half the real one, or less."]}, "run_times": {"this_property": ["r²SCAN+SOC single point with band energies, 2 runs (10 atoms, 144 k-points): 10 s (bands at 63 k-points) and 24 s (bands at 174 k-points) on 16 vCPUs.", "BoltzTraP2, band interpolation and Boltzmann transport (10 atoms, 7 bands, 205 irreducible k-points): 6 s on 4 vCPUs (AMD EPYC).", "BoltzTraP2, band interpolation and search for valleys (10 atoms, 7 bands, 205 irreducible k-points): 3 s on 4 vCPUs (AMD EPYC).", "Together these used 9.7 vCPU-minutes."]}}